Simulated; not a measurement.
{"formula": "FrNaCdSe2", "space_group": "I-4m2", "property": "effective masses", "method": {"name": "r²SCAN+rVV10 without spin–orbit coupling or phonons, as the bare bands' conductivity masses, averaged over each edge's carriers at 300 K", "program": "The DFT code and BoltzTraP2 26.3.1", "known_error": "In our tests against HSE06 with spin–orbit coupling, r²SCAN's mean masses were 8% off for the electrons of 12 semiconductors and 13% off for the holes of nine, which were mostly too light."}, "notes": ["A carrier's mass is the harmonic mean over directions.", "The distance to the next band is the least at one k-point, among the states within 0.1 eV of the edge.", "Spin–orbit coupling on its heavy atoms can change the masses markedly.", "The remaining notes are on the crystal's structure and ground state.", "Nearly all the compounds of Fr from which the hull is built are copies of like elements' compounds, so a missing competing phase is likelier than usual.", "The gap in r²SCAN+rVV10 is typically 20 to 30% too narrow, by our tests.", "With spin–orbit coupling a gap in r²SCAN+rVV10 is usually too narrow, so it needn't be nearer the real one than the gap without."], "structure": {"cell": {"a": 4.554, "c": 14.812}, "sites": [["Fr", "2a", 0, 0, 0], ["Na", "2c", 0, 0.5, 0.25], ["Cd", "2d", 0, 0.5, 0.75], ["Se", "4e", 0, 0, 0.3545]], "relaxed_in": "r²SCAN+rVV10", "starting_structure": "a guess, made by putting other elements into another crystal's structure, with its cell estimated from like compounds, by learned potentials and a fit to DFT's volumes"}, "values": {"electron_mass_mₑ": 0.2, "electron_density_of_states_mass_mₑ": 0.19, "effective_density_of_conduction_states_at_300_K_per_cm3": 2.1e+18, "conduction_bottom_at": "Γ", "distance_to_the_next_conduction_band_eV": 1.95, "hole_mass_mₑ": 1.2, "hole_masses_by_direction_mₑ": {"in the ab plane": 2.7, "along c": 0.54}, "hole_density_of_states_mass_mₑ": 1.4, "effective_density_of_valence_states_at_300_K_per_cm3": 4.3e+19, "valence_top_at": "Γ", "distance_to_the_next_valence_band_eV": 0.06}, "ground_state": {"method": "r²SCAN+rVV10", "program": "dft", "energy_above_hull_meV_per_atom": 0, "magnetic_order": "none"}, "run_times": {"this_property": ["r²SCAN+rVV10 single point with band energies, 4 runs (5 atoms, 75 k-points): from 28 s (bands at 54 k-points) to 80 s (bands at 161 k-points) on 4 vCPUs (Intel Xeon), summing to 3.3 min.", "r²SCAN+rVV10 single point with band energies, 2 runs (5 atoms, 75 k-points, bands at 320 k-points): 10 to 11 s each on 16 vCPUs (AMD EPYC).", "BoltzTraP2, band interpolation and Boltzmann transport (5 atoms, 4 bands, 342 irreducible k-points): 13 s on 4 vCPUs (Intel Xeon).", "Together these used 20 vCPU-minutes."]}}